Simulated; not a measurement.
{"formula": "Ta8O13(SO4)8", "space_group": "R-3", "property": "band gap", "method": {"name": "HSE06, without phonons or spin–orbit coupling, but for the values that name the coupling", "program": "dft", "known_error": "We have no test on such magnets, and in our tests on 44 magnetic insulators of 3d metals HSE06 missed the measured gap by 0.7 eV on average."}, "notes": ["HSE06's band edges were sought on its k-mesh, at points where the ground state's bands lie at or near their edges, and where its own levels pointed to a narrower gap. So a place that symmetry doesn't fix is usually taken from those bands, and is only rough.", "That is with the moments along c, and is only an estimate, since a magnet's band edges may be other states in the two methods.", "Coordinates of k are in the reciprocal axes of the conventional cell.", "The remaining notes are on the crystal's structure and ground state.", "r²SCAN can choose the wrong magnetic order, or give one to a crystal that really has none."], "caution": "The crystal's structure or ground state is in some doubt; see the notes after the results.", "structure": {"cell": {"a": 10.373, "c": 26.486}, "sites": [["Ta", "6c", 0, 0, 0.3759], ["Ta", "18f", 0.0062, 0.4536, 0.8747], ["S", "6c", 0, 0, 0.1458], ["S", "18f", 0.0653, 0.4988, 0.3829], ["O", "3a", 0, 0, 0], ["O", "6c", 0, 0, 0.0926], ["O", "18f", -0.0035, 0.1322, 0.1674], ["O", "18f", 0.028, 0.8368, 0.2514], ["O", "18f", 0.0253, 0.5965, 0.4134], ["O", "18f", 0.0315, 0.759, 0.9657], ["O", "18f", 0.0505, 0.2933, 0.5008], ["O", "18f", 0.0697, 0.8908, 0.4137], ["O", "18f", 0.0733, 0.8975, 0.6731]], "relaxed_in": "r²SCAN", "starting_structure": "a guess, made by putting other elements into another crystal's structure, and relaxing or resizing it with learned potentials"}, "values": {"band_gap_eV": 2.14, "gap_type": "direct", "valence_top_at": "near k = (0.22, −0.14, 0.44)", "conduction_bottom_at": "near k = (0.22, −0.14, 0.44)", "least_direct_gap_eV": 2.14, "band_gap_with_spin_orbit_eV": 2.02}, "ground_state": {"method": "r²SCAN", "program": "dft", "energy_above_hull_meV_per_atom": 0, "band_gap_eV": 0.85, "band_gap_with_spin_orbit_eV": 0.73, "magnetic_order": "ferromagnetic", "kind_of_order_is_decided_in_this_method": false}, "notes_on_the_results": {"notes": ["Both edges belong to the minority spin.", "The valence bands are as high at Γ, to within 0.01 eV.", "The gap with spin–orbit coupling is HSE06's, less the 0.12 eV that the coupling takes from the gap in r²SCAN on this structure.", "The remaining notes are on the crystal's structure and ground state.", "The magnetic order is undecided, since the lowest states are too close to rank with confidence.", "A distortion to a lower symmetry strains the crystal by up to 0.4% and shifts atoms by up to 0.09 Å, which is averaged out in the structure that is given.", "The ground state's band edges weren't searched for again with spin–orbit coupling, so its gap with that may be too wide."]}, "run_times": {"this_property": ["HSE06 single point with band energies (61 atoms, 12 k-points, bands at 10 k-points, spin-polarised): 3.5 min on 32 vCPUs (AMD EPYC)."]}}